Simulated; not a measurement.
{"film": "amorphous InGaZnO₄ of low density (5.24 g/cm³)", "defect": "an oxygen vacancy", "series": "Oxygen vacancies in amorphous InGaZnO₄ of low density (5.24 g/cm³), from site to site", "method": "Plane-wave PAW DFT in our DFT code, at the one k-point (¼, ¼, ¼) and at the film's own fixed lattice. r²SCAN found the structures, with the middle of a smooth cutoff at 330 eV in the searches and then at 540 eV. HSE06, DD-PBE0 and HISS are single points at those structures, at 510 eV. DD-PBE0 has 1/ε∞ = 0.307 of exact exchange, by the film's calculated ε∞, and HISS is a double range-separated hybrid. An even number of electrons was relaxed without spin, and then tested for a lower magnetic state in r²SCAN, but in the hybrids only at saddles with a narrow gap. \"HSE06, relaxed\" is no single point, but has each structure converged again in HSE06. At each charge DFT relaxed starting structures about the site, and for a full shell that stayed there a learned potential proposed more. The lowest form at the site was taken, which needn't be the lowest in the cell. Where hops were searched, it then settled, step by step, into any lower minimum that it reaches with its electrons kept, either over less than 0.2 eV or, if that minimum is no hop away, by a way no higher than its lowest hop. Values are for the settled form unless they say otherwise. A vacancy lies at that O site of the perfect film which is left over when all O are matched to those by the least movement, so it can move while trapped electrons stay on some of the same metals. An ionised one often settles at another site, and its main level then includes that move. Annealing, which wasn't done, would let an ionised one find lower sites and the glass close up further about it, and so raise its levels. A hop moves an O or H by over 1.5 Å to another site, or changes what an H is bonded to. It keeps any trapped electrons at every minimum and saddle on its way, and in r²SCAN has a barrier back of at least 0.15 eV. Its barrier is r²SCAN's highest saddle over the start, with no zero-point energy or correction for images. Where it has several, those within 0.1 eV of that one were tested too, and some lower ones, as where its prefactor is large. Its rate adds the waiting time over any of them that lengthens the wait by a quarter or more in some method. An untested one may still be the slowest. A rate is along that one way, and counts no time in any minimum but the start. A hop's end may fall further. A single hop may be undone, so these aren't the activation energies of diffusion. Climbing-image nudged elastic bands (NEBs) ran towards the likeliest neighbouring minima. A saddle was sought at each hump, and any that converged was relaxed down both sides, until saddles, or NEBs with no hump, joined the two ends, or a few rounds had run. The lowest hops found are given, with each sort of end in turn. Rates are from harmonic transition-state theory with quantum modes and no thermal expansion, times Skodje and Truhlar's tunnelling factor for a parabolic barrier. A prefactor is one saddle's rate divided by exp(−barrier/kT), so it includes the zero-point energy, which the barrier leaves out. Every method's rate has r²SCAN's prefactor, in which any other mode within 15 cm⁻¹ of zero counts as 15. The modes are the whole cell's, at the lower cutoff. Structures and charges are r²SCAN's. In, Ga and Zn count as bonded to O within 2.65, 2.35 and 2.5 Å, and to H within 2.45, 2.2 and 2.25. A bond to O is broken or made if it passes that by 0.15 Å on both sides. Coordinates are in Å from the O, the vacant site, the H or the middle of two H.", "film's_making": "The film is modelled by 8 cubic, periodic and stoichiometric cells of 168 atoms, with no surface and no hydrogen of their own. A learned potential cooled each from a melt, at 10 K/ps from 1,900 to 700 K, in a swollen box that it then released, which left it less dense, with wider voids. r²SCAN relaxed the cells to zero pressure, though a cube keeps a shear stress of about 1 GPa, and aged them: it put a vacancy (neutral, and +2) or a proton at each O, or a hydride beside each metal atom, relaxed, undid that and relaxed again, and kept any form that was over 0.04 eV lower with no O–O or metal–metal bond. A wider search can still find lower ones. A sputtered or ALD film isn't made so, and its structure may differ.", "known_errors": "At 34 sites r²SCAN's search was repeated with twice the effort and another seed. Of their 50 lowest barriers, 37 stayed within 0.05 eV. The rest moved by a median of 24%, and three several-fold, mostly as the defect began in another form. At the full cutoff and with opposite finite differences, 12 hops' r²SCAN prefactors moved by 0.08 of a decade (root mean square; 20%), but the harmonic approximation itself wasn't tested. Converged again in cells eight times as large, in r²SCAN at the lower cutoff, 61 barriers moved by 0.10 eV (root mean square; 12% of their mean), and most where the defect rearranges the film widely. Nine more had saddles whose filled level lay over r²SCAN's conduction edge or within 0.3 eV of it, and at least four of those ionised. Even with their electrons kept at the defect, the nine fell by 25% on average (17% in HSE06 at those structures), and two by over 75%. At the same structures, 31 r²SCAN barriers differed in VASP by 0.05 eV (root mean square; 6%). Against the RPA at the same structures, 36 barriers of defects with H were on average 12% lower in r²SCAN, and 7 to 8% in HSE06 and DD-PBE0, while HISS's scattered by 12%. For 24 of bare vacancies, the root mean square difference was 5% in HSE06 and DD-PBE0, 10% in r²SCAN and 14% in HISS. ", "lab_check": "We found no measured barrier or rate that is known to be this defect's, so these values are unchecked. Models of films' anneals and transistors' drift that were built on like calculations have missed their tests against measurements.", "cell": {"atoms": "In24 Ga24 Zn24 O96", "side_Å": 13.19, "film's_density_g/cm³": 5.24}, "site": "cell 5, site 109 (Ga2Zn), an O that was chosen at random, apart from its cell's others, but its defect then led to a lower form of the cell, in which it needn't be a typical one", "charges": [{"charge": "+2", "start": {"vacant_O_site_in_the_perfect_film": {"its_metals_(and_how_many_O_each_has)": "Ga at 1.79 Å (4 O), Ga at 1.85 Å (4 O), Zn at 1.99 Å (4 O)", "Bader_charge_e": -1.31, "electron's_potential_energy_over_the_mean_at_O_eV": -0.42}}, "search": "10 relaxations at neighbouring places, 37 NEBs and 36 saddles", "hops": [{"hop": "the vacancy moves", "saddles_on_the_way": 2, "film's_change": {"furthest_move": "O by 1.85 Å", "move_over_0.5_Å": "9 O, 4 Zn, 2 In and 3 Ga", "bonds_broken": "3 In–O, 4 Ga–O and 5 Zn–O", "bonds_made": "4 In–O, 3 Ga–O and 5 Zn–O"}, "saddle": {"its_unstable_mode_moves_most": "O", "moving_O's_metals": "Ga at 1.85 Å (4 O), Zn at 1.95 Å (4 O), Zn at 1.98 Å (4 O)", "atoms_within_3.5_Å_of_the_moving_O_xyz": "O 0.00 0.00 0.00; Ga 1.76 -0.42 0.37; Zn -1.16 -0.90 -1.28; Zn 0.57 1.90 0.02; Ga -0.79 -1.64 1.55; O 1.98 1.13 1.38; O 1.26 -1.51 1.81; O -2.22 -1.51 0.31; O -0.97 0.18 -2.83; O 2.82 -0.24 -1.12; O 1.44 2.38 -1.75; Zn -0.04 1.88 -2.90", "imaginary_wavenumber_cm⁻¹": 68}, "end": {"metals_about_the_emptied_site": "InGaZn"}, "end_over_the_start_eV": {"r²SCAN": -0.8, "HSE06": -0.92, "DD-PBE0": -0.98, "HISS": -1.14}, "barrier_eV": {"r²SCAN": 0.56, "HSE06": 0.56, "DD-PBE0": 0.58, "HISS": 0.61}, "barrier's_range_across_methods": {"eV": 0.06, "percent_of_their_mean": 10}, "zero-point_change_eV": 0.0, "rates": {"100 °C": {"prefactor_THz": 2.8, "log10_of_the_rate_per_second": {"r²SCAN": 4.8, "HSE06": 4.9, "DD-PBE0": 4.7, "HISS": 4.2}, "range_in_decades": 0.8}, "250 °C": {"prefactor_THz": 2.9, "log10_of_the_rate_per_second": {"r²SCAN": 7.0, "HSE06": 7.1, "DD-PBE0": 6.9, "HISS": 6.5}, "range_in_decades": 0.6}, "400 °C": {"prefactor_THz": 3.0, "log10_of_the_rate_per_second": {"r²SCAN": 8.3, "HSE06": 8.3, "DD-PBE0": 8.2, "HISS": 7.9}, "range_in_decades": 0.4}}}, {"hop": "the vacancy moves", "saddles_on_the_way": 3, "at_the_highest": "a rearrangement on the way", "film's_change": {"furthest_move": "O by 1.66 Å", "move_over_0.5_Å": "13 O, 1 Zn, 3 Ga and 3 In", "bonds_broken": "3 In–O, 4 Ga–O and 3 Zn–O", "bonds_made": "3 In–O, 3 Ga–O and 3 Zn–O"}, "saddle": {"its_unstable_mode_moves_most": "Ga", "moving_O's_metals": "Ga at 1.82 Å (4 O), Zn at 1.91 Å (4 O), Zn at 2.40 Å (5 O)", "atoms_within_3.5_Å_of_the_moving_O_xyz": "O 0.00 0.00 0.00; Ga -0.86 0.15 1.60; Zn 1.74 -0.72 -0.28; Zn -0.30 -0.40 -2.35; Ga 0.84 2.34 -1.03; O 0.49 1.33 -2.46; O -2.42 1.04 1.24; O 1.85 -2.34 0.71; O -0.17 1.49 2.71; O 1.63 -1.35 -2.27; O -0.79 3.05 -0.51; O 3.18 0.34 -1.04; Zn -1.42 2.73 1.37; O -0.78 -2.28 -2.47", "imaginary_wavenumber_cm⁻¹": 122}, "end": {"metals_about_the_emptied_site": "Ga2Zn"}, "end_over_the_start_eV": {"r²SCAN": -0.02, "HSE06": -0.28, "DD-PBE0": -0.39, "HISS": -0.65}, "barrier_eV": {"r²SCAN": 1.13, "HSE06": 1.1, "DD-PBE0": 1.1, "HISS": 1.12}, "barrier's_range_across_methods": {"eV": 0.04, "percent_of_their_mean": 3}, "zero-point_change_eV": 0.01, "rates": {"100 °C": {"prefactor_THz": 3.0, "log10_of_the_rate_per_second": {"r²SCAN": -2.8, "HSE06": -2.3, "DD-PBE0": -2.3, "HISS": -2.6}, "range_in_decades": 0.5}, "250 °C": {"prefactor_THz": 3.5, "log10_of_the_rate_per_second": {"r²SCAN": 1.6, "HSE06": 2.0, "DD-PBE0": 2.0, "HISS": 1.8}, "range_in_decades": 0.4}, "400 °C": {"prefactor_THz": 3.7, "log10_of_the_rate_per_second": {"r²SCAN": 4.1, "HSE06": 4.4, "DD-PBE0": 4.4, "HISS": 4.2}, "range_in_decades": 0.3}}}, {"hop": "the vacancy moves", "saddles_on_the_way": 2, "film's_change": {"furthest_move": "O by 3.26 Å", "move_over_0.5_Å": "13 O, 2 Zn, 3 Ga and 2 In", "bonds_broken": "4 In–O, 4 Ga–O and 5 Zn–O", "bonds_made": "6 In–O, 2 Ga–O and 4 Zn–O"}, "saddle": {"its_unstable_mode_moves_most": "O", "moving_O's_metals": "Ga at 1.78 Å (3 O), Zn at 2.00 Å (3 O), Zn at 2.30 Å (4 O)", "atoms_within_3.5_Å_of_the_moving_O_xyz": "O 0.00 0.00 0.00; Ga -1.15 0.10 -1.36; Zn 0.54 1.90 0.29; Zn -1.24 0.21 1.92; Ga 1.11 -2.34 -0.08; O 0.49 0.45 2.62; O -0.33 -0.18 -2.96; O 2.33 -1.70 1.11; O -2.84 -0.48 1.29; O -2.85 0.46 -1.51; O -0.51 3.15 -0.76; Ga 2.02 -0.62 2.65; O 1.27 -2.57 -1.88", "imaginary_wavenumber_cm⁻¹": 93}, "end": {"metals_about_the_emptied_site": "GaZn3"}, "end_over_the_start_eV": {"r²SCAN": 0.2, "HSE06": 0.04, "DD-PBE0": -0.05, "HISS": -0.32}, "barrier_eV": {"r²SCAN": 1.35, "HSE06": 1.28, "DD-PBE0": 1.25, "HISS": 1.13}, "barrier's_range_across_methods": {"eV": 0.23, "percent_of_their_mean": 18}, "zero-point_change_eV": 0.05, "rates": {"100 °C": {"prefactor_THz": 0.49, "log10_of_the_rate_per_second": {"r²SCAN": -6.6, "HSE06": -5.6, "DD-PBE0": -5.2, "HISS": -3.5}, "range_in_decades": 3.1}, "250 °C": {"prefactor_THz": 0.7, "log10_of_the_rate_per_second": {"r²SCAN": -1.2, "HSE06": -0.5, "DD-PBE0": -0.2, "HISS": 1.0}, "range_in_decades": 2.2}, "400 °C": {"prefactor_THz": 0.81, "log10_of_the_rate_per_second": {"r²SCAN": 1.8, "HSE06": 2.3, "DD-PBE0": 2.6, "HISS": 3.5}, "range_in_decades": 1.7}}, "notes": ["At the end, relaxing in HSE06 led to another structure, with a move of 0.7 Å, so that has no value."]}], "notes": ["At the start, relaxing in HSE06 led to another structure, with a move of 0.7 Å, so that has no value."]}, {"charge": "0", "start": {"vacant_O_site_in_the_perfect_film": {"its_metals_(and_how_many_O_each_has)": "Ga at 1.79 Å (4 O), Ga at 1.85 Å (4 O), Zn at 1.99 Å (4 O)", "Bader_charge_e": -1.31, "electron's_potential_energy_over_the_mean_at_O_eV": -0.42}, "trapped_electrons": {"of_the_highest_filled_level": "Ga with 3 O has 17% (and gains 0.60 e), Ga with 3 O has 17% (and gains 0.60 e)", "closest_of_those_metals": "Ga–Ga at 2.44 Å, against 3.20 in the perfect film"}}, "search": "11 relaxations at neighbouring places, 26 NEBs and 29 saddles", "ionising": "It can give electrons to the conduction band. In r²SCAN the lowest such way found has its top 1.77 eV over the start. That is only an upper bound, and has no rate, since the band lies well over its true edge at this k-point.", "hops": [{"hop": "the vacancy moves", "saddles_on_the_way": 2, "film's_change": {"furthest_move": "O by 1.96 Å", "move_over_0.5_Å": "5 O, 1 Zn, 1 Ga and 1 In", "bonds_broken": "2 In–O and 4 Zn–O", "bonds_made": "1 In–O, 1 Ga–O and 3 Zn–O"}, "saddle": {"its_unstable_mode_moves_most": "O", "moving_O's_metals": "Ga at 1.93 Å (3 O), Zn at 1.94 Å (3 O), Ga at 2.29 Å (4 O), Zn at 2.31 Å (4 O)", "atoms_within_3.5_Å_of_the_moving_O_xyz": "O 0.00 0.00 0.00; Ga -1.18 -0.78 -1.30; Zn 0.44 1.88 0.21; Ga 0.84 -2.13 -0.09; Zn -1.33 0.25 1.87; O 0.33 0.44 2.73; O -0.36 -0.22 -2.94; O 2.17 -1.68 1.14; O -2.66 0.28 -1.43; O -2.98 -0.42 1.34; Ga 1.87 -0.60 2.65; O -0.67 3.23 -0.70; Zn -2.24 2.09 -1.50; O 1.42 -2.52 -1.84", "imaginary_wavenumber_cm⁻¹": 101}, "end": {"trapped_electrons": {"of_the_highest_filled_level": "Ga with 3 O has 24% (and gains 0.83 e), Zn with 3 O has 15% (and gains 0.28 e)", "closest_of_those_metals": "Ga–Zn at 2.57 Å, against 3.37 in the perfect film"}, "metals_about_the_emptied_site": "GaZn3"}, "end_over_the_start_eV": {"r²SCAN": 1.11, "HSE06": 1.11, "DD-PBE0": 1.18, "HISS": 1.33, "HSE06, relaxed": 1.11}, "barrier_eV": {"r²SCAN": 1.29, "HSE06": 1.37, "DD-PBE0": 1.47, "HISS": 1.65, "HSE06, relaxed": 1.37}, "barrier's_range_across_methods": {"eV": 0.36, "percent_of_their_mean": 25}, "zero-point_change_eV": -0.08, "rates": {"100 °C": {"prefactor_THz": 510.0, "log10_of_the_rate_per_second": {"r²SCAN": -2.7, "HSE06": -3.8, "DD-PBE0": -5.2, "HISS": -7.6, "HSE06, relaxed": -3.8}, "range_in_decades": 4.9}, "250 °C": {"prefactor_THz": 390.0, "log10_of_the_rate_per_second": {"r²SCAN": 2.2, "HSE06": 1.4, "DD-PBE0": 0.4, "HISS": -1.3, "HSE06, relaxed": 1.4}, "range_in_decades": 3.5}, "400 °C": {"prefactor_THz": 350.0, "log10_of_the_rate_per_second": {"r²SCAN": 4.9, "HSE06": 4.3, "DD-PBE0": 3.5, "HISS": 2.2, "HSE06, relaxed": 4.3}, "range_in_decades": 2.7}}}]}], "note_on_the_runs": "A run of rough relaxations has up to four, with the time of all and the steps of the longest.", "run_times": ["rough r²SCAN relaxations of a search, in our DFT code, 26 runs (167 atoms): 43 to 755 s each on 8 vCPUs (AMD EPYC).", "rough r²SCAN bands, with their saddles and descents, in our DFT code, 251 runs (167 atoms): 95 to 2,079 s each on 8 vCPUs (AMD EPYC, Intel Xeon).", "r²SCAN saddle search and single point, in our DFT code, 5 runs (167 atoms): 195 to 405 s each on 8 vCPUs (AMD EPYC).", "single points in HSE06, DD-PBE0, HISS, with the search for lower states, in our DFT code, 8 runs (167 atoms): 37 to 59 s each on one H200.", "HSE06 saddle search and single point, in our DFT code, 4 runs (167 atoms): 28 to 32 s each on one H200.", "r²SCAN relaxation and single point, in our DFT code, 4 runs (167 atoms): 171 to 231 s each on 8 vCPUs (AMD EPYC).", "HSE06 relaxation and single point, in our DFT code, 4 runs (167 atoms): 20 to 25 s each on one H200.", "the whole cell's rough r²SCAN force constants, by finite differences, in our DFT code, 6 runs (167 atoms): 159 to 194 s each on one H200."]}